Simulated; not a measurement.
{"series": "The (101) films of Al3Zr (D023) with both faces ending in Al that, as cut, lies 0.49 Å above the next layer, of Al", "what_changes": "the thickness", "about": "These values are gathered from the members' own records, and the series may have further members that aren't given here. A pair of members is compared in the methods that have both. The methods disagree on it if two put it in opposite orders, each by more than any stated margin, and it's otherwise too close to tell if one is within that margin. Signs are counted likewise. A percentage is null where the mean size is within the margin. Agreement between methods doesn't show that they're right.", "quantities": [{"quantity": "the ballistic conductance per area along [010], in 1/(fΩ m²)", "methods_and_checks": ["Plane-wave DFT in VASP, for perfect, free-standing cuts through the crystal, relaxed in r²SCAN in their shortest repeat, and scaled to each other method's lattice. PBEsol+SOC has spin–orbit coupling. Sizes are nominal. The ballistic conductance counts the open channels at 300 K, and isn't a resistivity. It hasn't been checked against measurements."], "members": [{"member": "0.44 nm, of Al7Zr2", "note": "The density hadn't fully settled in the relaxation's last step, so the structure and the moments that are listed with it are less sure. It has moments in r²SCAN, unlike the bulk in these runs. r²SCAN tends to overestimate a metal's moments, so they may be too large or spurious. The methods differ by over half on the largest moment, which is part of their spread.", "r²SCAN": 0.526, "PBEsol": 0.59, "RPBE": 0.566, "PBEsol+SOC": 0.585}, {"member": "0.83 nm, of Al13Zr4", "r²SCAN": 0.367, "PBEsol": 0.393, "RPBE": 0.375, "PBEsol+SOC": 0.387}, {"member": "1.22 nm, of Al19Zr6", "r²SCAN": 0.392, "PBEsol": 0.398, "RPBE": 0.392, "PBEsol+SOC": 0.395}, {"member": "2.00 nm, of Al31Zr10", "r²SCAN": 0.364, "PBEsol": 0.364, "RPBE": 0.356, "PBEsol+SOC": 0.361}], "agreement": {"margin": 0.01, "all methods": {"on_each_member's_sign": {"agree": 4, "disagree": 0}, "on_each_pair's_order": {"agree": 4, "disagree": 0, "too_close_to_tell": 2}}, "PBEsol against r²SCAN": {"on_each_member's_sign": {"agree": 4, "disagree": 0}, "on_each_pair's_order": {"agree": 4, "disagree": 0, "too_close_to_tell": 2}, "mean_difference": 0.024, "mean_absolute_difference_as_percent_of_the_mean_size": 5.8, "mean_absolute_difference_in_changes_between_members_as_percent_of_their_mean_size": 41.5}, "RPBE against r²SCAN": {"on_each_member's_sign": {"agree": 4, "disagree": 0}, "on_each_pair's_order": {"agree": 5, "disagree": 0, "too_close_to_tell": 1}, "mean_difference": 0.01, "mean_absolute_difference_as_percent_of_the_mean_size": 3.4, "mean_absolute_difference_in_changes_between_members_as_percent_of_their_mean_size": 29.7}, "PBEsol+SOC against r²SCAN": {"on_each_member's_sign": {"agree": 4, "disagree": 0}, "on_each_pair's_order": {"agree": 4, "disagree": 0, "too_close_to_tell": 2}, "mean_difference": 0.0197, "mean_absolute_difference_as_percent_of_the_mean_size": 5.2, "mean_absolute_difference_in_changes_between_members_as_percent_of_their_mean_size": 39.7}}}, {"quantity": "the ballistic conductance per area along [1-1-1], in 1/(fΩ m²)", "methods_and_checks": ["Plane-wave DFT in VASP, for perfect, free-standing cuts through the crystal, relaxed in r²SCAN in their shortest repeat, and scaled to each other method's lattice. PBEsol+SOC has spin–orbit coupling. Sizes are nominal. The ballistic conductance counts the open channels at 300 K, and isn't a resistivity. It hasn't been checked against measurements."], "members": [{"member": "0.44 nm, of Al7Zr2", "note": "The density hadn't fully settled in the relaxation's last step, so the structure and the moments that are listed with it are less sure. It has moments in r²SCAN, unlike the bulk in these runs. r²SCAN tends to overestimate a metal's moments, so they may be too large or spurious. The methods differ by over half on the largest moment, which is part of their spread.", "r²SCAN": 0.507, "PBEsol": 0.569, "RPBE": 0.543, "PBEsol+SOC": 0.565}, {"member": "0.83 nm, of Al13Zr4", "r²SCAN": 0.327, "PBEsol": 0.337, "RPBE": 0.332, "PBEsol+SOC": 0.332}, {"member": "1.22 nm, of Al19Zr6", "r²SCAN": 0.267, "PBEsol": 0.287, "RPBE": 0.28, "PBEsol+SOC": 0.277}, {"member": "2.00 nm, of Al31Zr10", "r²SCAN": 0.223, "PBEsol": 0.228, "RPBE": 0.221, "PBEsol+SOC": 0.221}], "agreement": {"margin": 0.009, "all methods": {"on_each_member's_sign": {"agree": 4, "disagree": 0}, "on_each_pair's_order": {"agree": 6, "disagree": 0}}, "PBEsol against r²SCAN": {"on_each_member's_sign": {"agree": 4, "disagree": 0}, "on_each_pair's_order": {"agree": 6, "disagree": 0}, "mean_difference": 0.0242, "mean_absolute_difference_as_percent_of_the_mean_size": 7.3, "mean_absolute_difference_in_changes_between_members_as_percent_of_their_mean_size": 19.8}, "RPBE against r²SCAN": {"on_each_member's_sign": {"agree": 4, "disagree": 0}, "on_each_pair's_order": {"agree": 6, "disagree": 0}, "mean_difference": 0.013, "mean_absolute_difference_as_percent_of_the_mean_size": 4.2, "mean_absolute_difference_in_changes_between_members_as_percent_of_their_mean_size": 13.4}, "PBEsol+SOC against r²SCAN": {"on_each_member's_sign": {"agree": 4, "disagree": 0}, "on_each_pair's_order": {"agree": 6, "disagree": 0}, "mean_difference": 0.0177, "mean_absolute_difference_as_percent_of_the_mean_size": 5.7, "mean_absolute_difference_in_changes_between_members_as_percent_of_their_mean_size": 20.3}}}, {"quantity": "the excess energy over the bulk and any surplus element, for the nominal surface, as a mean of both faces, in J/m²", "methods_and_checks": ["Plane-wave DFT in VASP, for perfect, free-standing cuts through the crystal, relaxed in r²SCAN in their shortest repeat, and scaled to each other method's lattice. PBEsol+SOC has spin–orbit coupling. Sizes are nominal. The ballistic conductance counts the open channels at 300 K, and isn't a resistivity. It hasn't been checked against measurements."], "members": [{"member": "0.44 nm, of Al7Zr2", "note": "The density hadn't fully settled in the relaxation's last step, so the structure and the moments that are listed with it are less sure. It has moments in r²SCAN, unlike the bulk in these runs. r²SCAN tends to overestimate a metal's moments, so they may be too large or spurious. The methods differ by over half on the largest moment, which is part of their spread.", "r²SCAN": 1.8, "PBEsol": 1.87, "RPBE": 1.56}, {"member": "0.83 nm, of Al13Zr4", "r²SCAN": 1.92, "PBEsol": 1.95, "RPBE": 1.65}, {"member": "1.22 nm, of Al19Zr6", "r²SCAN": 1.92, "PBEsol": 1.96, "RPBE": 1.65}, {"member": "2.00 nm, of Al31Zr10", "r²SCAN": 1.91, "PBEsol": 1.95, "RPBE": 1.64}], "agreement": {"margin": 0.03, "all methods": {"on_each_member's_sign": {"agree": 4, "disagree": 0}, "on_each_pair's_order": {"agree": 3, "disagree": 0, "too_close_to_tell": 3}}, "PBEsol against r²SCAN": {"on_each_member's_sign": {"agree": 4, "disagree": 0}, "on_each_pair's_order": {"agree": 3, "disagree": 0, "too_close_to_tell": 3}, "mean_difference": 0.045, "mean_absolute_difference_as_percent_of_the_mean_size": 2.4, "mean_absolute_difference_in_changes_between_members_as_percent_of_their_mean_size": 32.4}, "RPBE against r²SCAN": {"on_each_member's_sign": {"agree": 4, "disagree": 0}, "on_each_pair's_order": {"agree": 3, "disagree": 0, "too_close_to_tell": 3}, "mean_difference": -0.263, "mean_absolute_difference_as_percent_of_the_mean_size": 13.9, "mean_absolute_difference_in_changes_between_members_as_percent_of_their_mean_size": 24.3}}}]}